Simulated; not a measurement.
{"formula": "FrAlH2", "space_group": "Cmcm", "property": "orbital make-up of the electronic states", "method": {"name": "r²SCAN, with Löwdin's projections of the states", "program": "our DFT code", "known_error": "In our tests on 61 crystals, our DFT code and VASP agreed within 0.05 eV on a centre and 1 point on a share nine times in ten, but another choice of orbitals often changes a share by 10 to 60% of itself, and typically moves a centre by 0.1 eV, or by 0.3 for an early metal's d and 0.7 for a metal's p."}, "notes": ["Our DFT code projects the states on free atoms' orbitals, made orthogonal by Löwdin's method, and our own script averages over energy, so counts and shares are approximate.", "A shell's centre is the mean energy of the middle 80% of its filled states, over all its element's atoms, and its marks are the means around their 10% and 90% points. Its count includes its share of the bonds, so a formally empty shell has one too.", "Energies are from the valence-band top, and states are counted down to −12 eV, or −17 for Al 3p. A shell may have gaps between its marks, so its centre is a mean and needn't be a level. Weight in a distant band can pull a mark far out, and the centre too.", "The shares of the highest filled and the lowest empty state are means over any states that are degenerate with them. Those within 0.3 eV can differ, since a flatter band nearby can outweigh that state.", "The values leave out spin–orbit coupling.", "The remaining notes are on the crystal's structure and ground state.", "Nearly all the compounds of Fr from which the hull is built are copies of like elements' compounds, so a missing competing phase is likelier than usual."], "caution": "Some of these results are doubtful; see the notes after them.", "structure": {"cell": {"a": 6.24, "b": 13.089, "c": 4.896}, "sites": [["Fr", "4c", 0, 0.1481, 0.25], ["Al", "4c", 0, 0.4538, 0.25], ["H", "8g", 0.2042, 0.3709, 0.25]], "relaxed_in": "r²SCAN", "starting_structure": "a guess, made by putting other elements into another crystal's structure, with its cell estimated from like compounds, by learned potentials and a fit to DFT's volumes"}, "values": {"filled_shells": {"Al 3p": {"electrons_per_atom": 2.3, "centre_eV": -2.46, "lower_mark_eV": -6.2, "upper_mark_eV": -0.6}, "H 1s": {"electrons_per_atom": 1.3, "centre_eV": -4.31, "lower_mark_eV": -7.2, "upper_mark_eV": -2.3}}, "shares_within_0.3_eV_of_the_valence_band_top_percent": {"Al 3p": 96, "the rest": 4}, "shares_within_0.3_eV_of_the_conduction_band_bottom_percent": {"Al 3p": 49, "H 1s": 7, "the rest": 44}, "shares_of_the_highest_filled_state_percent": {"Al 3p": 98, "the rest": 2}, "shares_of_the_lowest_empty_state_percent": {"Al 3p": 62, "H 1s": 8, "the rest": 30}}, "ground_state": {"method": "r²SCAN", "program": "our DFT code", "energy_above_hull_meV_per_atom": 9, "magnetic_order": "none"}, "notes_on_the_results": {"notes": ["The rest of the states lies in shells that aren't named, such as most elements' outer s, or in no orbital, as between the atoms. At the conduction-band bottom it is so large that the named shells are a poor description. Most metals' empty p shells aren't projected on, so their neighbours' counts and shares take in part of that weight.", "The remaining notes are on the crystal's structure and ground state.", "At its size, the gap in r²SCAN is typically 20 to 40% too narrow, by our tests, and can be under half the real one."]}, "run_times": {"this_property": ["Our DFT code, r²SCAN single point with density of states (8 atoms, 5×5×5 k-mesh, 1,200-point k-mesh for the density of states): 20 s on 16 vCPUs (Intel Xeon)."]}}